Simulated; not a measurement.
{"formula": "Sn4Bi", "space_group": "R-3m", "property": "orbital make-up of the electronic states", "method": {"name": "r²SCAN+rVV10, with Löwdin's projections of the states", "program": "our DFT code", "known_error": "In our tests on 61 crystals, our DFT code and VASP agreed within 0.05 eV on a centre and 1 point on a share nine times in ten, but another choice of orbitals often changes a share by 10 to 60% of itself, and typically moves a centre by 0.1 eV, or by 0.3 for an early metal's d and 0.7 for a metal's p."}, "notes": ["Our DFT code projects the states on free atoms' orbitals, made orthogonal by Löwdin's method, and our own script averages over energy, so counts and shares are approximate.", "A shell's centre is the mean energy of the middle 80% of its filled states, over all its element's atoms, and its marks are the means around their 10% and 90% points. Its count includes its share of the bonds, so a formally empty shell has one too.", "Energies are from the Fermi level, and states are counted down to −17 eV. A shell may have gaps between its marks, so its centre is a mean and needn't be a level. Weight in a distant band can pull a mark far out, and the centre too.", "Densities of states are of both spins, and are converged to about 5%, except beside narrow peaks and in dips. Those at the Fermi level are averaged over about 0.1 eV, so beside a steep edge they take in its tail.", "The rest of the states lies in shells that aren't named, such as most elements' outer s, or in no orbital, as between the atoms.", "These states are calculated without spin–orbit coupling, which would split Bi 6p and Sn 5p."], "structure": {"cell": {"a": 3.462, "c": 40.177}, "sites": [["Sn", "6c", 0, 0, 0.1992], ["Sn", "6c", 0, 0, 0.4029], ["Bi", "3a", 0, 0, 0]], "relaxed_in": "r²SCAN+rVV10", "starting_structure": "a guess, made by putting other elements into another crystal's structure, and relaxing or resizing it with learned potentials"}, "values": {"filled_shells": {"Sn 5s": {"electrons_per_atom": 1.7, "centre_eV": -6.51, "lower_mark_eV": -10.0, "upper_mark_eV": -1.8}, "Sn 5p": {"electrons_per_atom": 2.2, "centre_eV": -3.44, "lower_mark_eV": -8.9, "upper_mark_eV": -0.6}, "Bi 6s": {"electrons_per_atom": 1.9, "centre_eV": -10.92, "lower_mark_eV": -12.9, "upper_mark_eV": -5.1}, "Bi 6p": {"electrons_per_atom": 3.0, "centre_eV": -3.08, "lower_mark_eV": -7.9, "upper_mark_eV": -0.6}}, "states_at_the_fermi_level_per_eV_per_atom": 0.54, "mean_states_per_eV_per_atom_in_ranges_from_the_fermi_level": {"−1.5 to 0 eV": 0.5, "−0.3 to 0 eV": 0.5, "0 to 0.3 eV": 0.56, "0 to 1.5 eV": 0.6}, "shares_at_the_fermi_level_percent": {"Sn 5p": 61, "Bi 6p": 22, "Sn 5s": 13, "Bi 6s": 1, "the rest": 4}, "states_at_the_fermi_level_per_eV_per_atom_of_its_element": {"Sn 5s": 0.086, "Sn 5p": 0.41, "Bi 6s": 0.027, "Bi 6p": 0.59}}, "ground_state": {"method": "r²SCAN+rVV10", "program": "our DFT code", "energy_above_hull_meV_per_atom": 208, "magnetic_order": "none"}, "notes_on_the_results": {"notes": ["Within 1.5 eV of the Fermi level the density of states, per eV and atom and averaged over about 0.1 eV, is highest (0.66) at +1.10 eV. Within 1.5 eV of the Fermi level it is lowest (0.45) at −1.00 eV."]}, "run_times": {"this_property": ["Our DFT code, r²SCAN+rVV10 single point with density of states (5 atoms, 12×12×12 k-mesh, 22×22×22 k-mesh for the density of states): 43 s on 16 vCPUs (Intel Xeon)."]}}